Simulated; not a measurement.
{"series": "Nb clusters on β-Si₃N₄(10-10) with 4.5 NH₂ and 4.5 NH per nm²", "what_changes": "the number of atoms", "about": "These values are gathered from the members' own records, and the series may have further members that aren't given here. A pair of members is compared in the methods that have both. The methods disagree on it if two put it in opposite orders, each by more than any stated margin, and it's otherwise too close to tell if one is within that margin. Signs are counted likewise. A percentage is null where the mean size is within the margin. Agreement between methods doesn't show that they're right.", "quantities": [{"quantity": "heaped less flat, for the whole cluster (positive if flat is lower), in eV", "methods_and_checks": ["Slab DFT in our DFT code, on the lowest flat and heaped clusters that a search with learned potentials and DFT found. Each semilocal method relaxed those, and any hybrid's or VASP's values are single points. A positive binding is a gain. One that breaks or much stretches a bond of the slab counts as reacted, and is used only where no other was found, or where most clusters react. A cluster is heaped if an atom sits on top of others, or stands over 1.2 Å above one and clearly further from the slab, so an upright one counts. Any other is called flat, and can be tilted, puckered or even three-dimensional. Either may be a saddle. This method missed our own marks against measurements. In r²SCAN+rVV10, dimers' binding on metals had a median error of 47% (0.09 eV; always guessing the measured median gives 34%), too strong in 6 of 14, with the right sign in 10 of 11 changes over 0.1 eV. Lone atoms' binding, nearly all on metals, had a median error of 26% (0.53 eV; always guessing the measured median gives 15%), too strong in 21 of 26, with the right sign in 48 of 62 changes over 0.1 eV. Whether the flat cluster of six is the lower gave the observed wetting in 50 of 59 pairs, and wrongly said 'wets' in 9 and 'does not wet' in 0, while guessing that metals alone are wetted gets 50. No nitride, silica or passivated face was among these. The search can miss a form's lowest cluster, and the slab, its mesh or a sheet's cell can be too small. A search of twice the effort from another seed, on 25 random pairs whose surface mostly stays intact, ended over 0.1 eV lower for 8 of 129 structures and as much higher for 1 (by at most 1.2 eV, or 11% of that one's binding against free atoms). It found 6 forms that the first hadn't, and missed 3. With a denser mesh (and a metal one layer thicker) or a wider sheet, the binding per atom of 12 clusters of four against free atoms moved by at most 0.09 eV (2%). Heaped less flat moved by at most 0.11 eV (10% of its mean size), but for one case whose new search missed the lowest heap, by 2.0 eV."], "members": [{"member": "2 atoms", "note": "Its flat form's atoms differ in height by 1.3 Å, so that form isn't a level layer. A reacted structure lies 1.3 eV lower in r²SCAN+rVV10. Its own record lists doubts.", "r²SCAN+rVV10": -0.09, "PBEsol": -0.14, "rev-vdW-DF2": -0.14, "HSE06+D3(BJ)": -0.19}, {"member": "3 atoms", "note": "Its flat form's atoms differ in height by 1.4 Å, so that form isn't a level layer. A reacted structure lies 2.3 eV lower in r²SCAN+rVV10. Its own record lists doubts.", "r²SCAN+rVV10": 0.46, "PBEsol": 0.59, "rev-vdW-DF2": 0.45}, {"member": "4 atoms", "note": "Its flat form's atoms differ in height by 1.2 Å, so that form isn't a level layer. A reacted structure lies 1.8 eV lower in r²SCAN+rVV10. Its own record lists doubts.", "r²SCAN+rVV10": -0.4, "PBEsol": -0.41, "rev-vdW-DF2": -0.44, "HSE06+D3(BJ)": -0.45}, {"member": "5 atoms", "note": "Its flat form's atoms differ in height by 1.4 Å, so that form isn't a level layer. A reacted structure lies 2.0 eV lower in r²SCAN+rVV10. Its own record lists doubts.", "r²SCAN+rVV10": -1.49, "rev-vdW-DF2": -1.48}, {"member": "6 atoms", "note": "Its flat form's atoms differ in height by 1.5 Å, so that form isn't a level layer. A reacted structure lies 1.3 eV lower in r²SCAN+rVV10. Its own record lists doubts.", "r²SCAN+rVV10": -2.01, "PBEsol": -1.91, "rev-vdW-DF2": -1.94, "HSE06+D3(BJ)": -1.97}], "agreement": {"margin": 0.05, "all methods": {"on_each_member's_sign": {"agree": 5, "disagree": 0}, "on_each_pair's_order": {"agree": 10, "disagree": 0}}, "rev-vdW-DF2 against r²SCAN+rVV10": {"on_each_member's_sign": {"agree": 5, "disagree": 0}, "on_each_pair's_order": {"agree": 10, "disagree": 0}, "mean_difference": -0.004, "mean_absolute_difference_as_percent_of_the_mean_size": 4.0, "mean_absolute_difference_in_changes_between_members_as_percent_of_their_mean_size": 4.6}, "PBEsol against r²SCAN+rVV10": {"on_each_member's_sign": {"agree": 4, "disagree": 0}, "on_each_pair's_order": {"agree": 6, "disagree": 0}, "mean_difference": 0.0425, "mean_absolute_difference_as_percent_of_the_mean_size": 9.8, "mean_absolute_difference_in_changes_between_members_as_percent_of_their_mean_size": 8.4}, "HSE06+D3(BJ) against r²SCAN+rVV10": {"on_each_member's_sign": {"agree": 3, "disagree": 0}, "on_each_pair's_order": {"agree": 3, "disagree": 0}, "mean_difference": -0.0367, "mean_absolute_difference_as_percent_of_the_mean_size": 7.6, "mean_absolute_difference_in_changes_between_members_as_percent_of_their_mean_size": 7.3}}}, {"quantity": "binding of the last atom, against a lone adatom, in eV", "methods_and_checks": ["Slab DFT in our DFT code, on the lowest flat and heaped clusters that a search with learned potentials and DFT found. Each semilocal method relaxed those, and any hybrid's or VASP's values are single points. A positive binding is a gain. One that breaks or much stretches a bond of the slab counts as reacted, and is used only where no other was found, or where most clusters react. A cluster is heaped if an atom sits on top of others, or stands over 1.2 Å above one and clearly further from the slab, so an upright one counts. Any other is called flat, and can be tilted, puckered or even three-dimensional. Either may be a saddle. This method missed our own marks against measurements. In r²SCAN+rVV10, dimers' binding on metals had a median error of 47% (0.09 eV; always guessing the measured median gives 34%), too strong in 6 of 14, with the right sign in 10 of 11 changes over 0.1 eV. Lone atoms' binding, nearly all on metals, had a median error of 26% (0.53 eV; always guessing the measured median gives 15%), too strong in 21 of 26, with the right sign in 48 of 62 changes over 0.1 eV. Whether the flat cluster of six is the lower gave the observed wetting in 50 of 59 pairs, and wrongly said 'wets' in 9 and 'does not wet' in 0, while guessing that metals alone are wetted gets 50. No nitride, silica or passivated face was among these. The search can miss a form's lowest cluster, and the slab, its mesh or a sheet's cell can be too small. A search of twice the effort from another seed, on 25 random pairs whose surface mostly stays intact, ended over 0.1 eV lower for 8 of 129 structures and as much higher for 1 (by at most 1.2 eV, or 11% of that one's binding against free atoms). It found 6 forms that the first hadn't, and missed 3. With a denser mesh (and a metal one layer thicker) or a wider sheet, the binding per atom of 12 clusters of four against free atoms moved by at most 0.09 eV (2%). Heaped less flat moved by at most 0.11 eV (10% of its mean size), but for one case whose new search missed the lowest heap, by 2.0 eV."], "members": [{"member": "2 atoms", "note": "Its flat form's atoms differ in height by 1.3 Å, so that form isn't a level layer. A reacted structure lies 1.3 eV lower in r²SCAN+rVV10. Its own record lists doubts.", "r²SCAN+rVV10": 2.49, "PBEsol": 3.85, "rev-vdW-DF2": 3.64, "HSE06+D3(BJ)": 2.58}, {"member": "3 atoms", "note": "Its flat form's atoms differ in height by 1.4 Å, so that form isn't a level layer. A reacted structure lies 2.3 eV lower in r²SCAN+rVV10. Its own record lists doubts.", "r²SCAN+rVV10": 3.02, "PBEsol": 4.1, "rev-vdW-DF2": 3.73}, {"member": "4 atoms", "note": "Its flat form's atoms differ in height by 1.2 Å, so that form isn't a level layer. A reacted structure lies 1.8 eV lower in r²SCAN+rVV10. Its own record lists doubts.", "r²SCAN+rVV10": 2.78, "PBEsol": 3.48, "rev-vdW-DF2": 3.4}, {"member": "5 atoms", "note": "Its flat form's atoms differ in height by 1.4 Å, so that form isn't a level layer. A reacted structure lies 2.0 eV lower in r²SCAN+rVV10. Its own record lists doubts.", "r²SCAN+rVV10": 3.76, "rev-vdW-DF2": 4.27}, {"member": "6 atoms", "note": "Its flat form's atoms differ in height by 1.5 Å, so that form isn't a level layer. A reacted structure lies 1.3 eV lower in r²SCAN+rVV10. Its own record lists doubts.", "r²SCAN+rVV10": 3.6, "rev-vdW-DF2": 4.26}], "agreement": {"margin": 0.05, "all methods": {"on_each_member's_sign": {"agree": 5, "disagree": 0}, "on_each_pair's_order": {"agree": 8, "disagree": 1, "too_close_to_tell": 1}}, "rev-vdW-DF2 against r²SCAN+rVV10": {"on_each_member's_sign": {"agree": 5, "disagree": 0}, "on_each_pair's_order": {"agree": 8, "disagree": 1, "too_close_to_tell": 1}, "mean_difference": 0.73, "mean_absolute_difference_as_percent_of_the_mean_size": 23.3, "mean_absolute_difference_in_changes_between_members_as_percent_of_their_mean_size": 40.8}, "PBEsol against r²SCAN+rVV10": {"on_each_member's_sign": {"agree": 3, "disagree": 0}, "on_each_pair's_order": {"agree": 2, "disagree": 1}, "mean_difference": 1.05, "mean_absolute_difference_as_percent_of_the_mean_size": 37.9, "mean_absolute_difference_in_changes_between_members_as_percent_of_their_mean_size": 124.5}}}, {"quantity": "energy per atom over the bulk metal, in eV", "methods_and_checks": ["Slab DFT in our DFT code, on the lowest flat and heaped clusters that a search with learned potentials and DFT found. Each semilocal method relaxed those, and any hybrid's or VASP's values are single points. A positive binding is a gain. One that breaks or much stretches a bond of the slab counts as reacted, and is used only where no other was found, or where most clusters react. A cluster is heaped if an atom sits on top of others, or stands over 1.2 Å above one and clearly further from the slab, so an upright one counts. Any other is called flat, and can be tilted, puckered or even three-dimensional. Either may be a saddle. This method missed our own marks against measurements. In r²SCAN+rVV10, dimers' binding on metals had a median error of 47% (0.09 eV; always guessing the measured median gives 34%), too strong in 6 of 14, with the right sign in 10 of 11 changes over 0.1 eV. Lone atoms' binding, nearly all on metals, had a median error of 26% (0.53 eV; always guessing the measured median gives 15%), too strong in 21 of 26, with the right sign in 48 of 62 changes over 0.1 eV. Whether the flat cluster of six is the lower gave the observed wetting in 50 of 59 pairs, and wrongly said 'wets' in 9 and 'does not wet' in 0, while guessing that metals alone are wetted gets 50. No nitride, silica or passivated face was among these. The search can miss a form's lowest cluster, and the slab, its mesh or a sheet's cell can be too small. A search of twice the effort from another seed, on 25 random pairs whose surface mostly stays intact, ended over 0.1 eV lower for 8 of 129 structures and as much higher for 1 (by at most 1.2 eV, or 11% of that one's binding against free atoms). It found 6 forms that the first hadn't, and missed 3. With a denser mesh (and a metal one layer thicker) or a wider sheet, the binding per atom of 12 clusters of four against free atoms moved by at most 0.09 eV (2%). Heaped less flat moved by at most 0.11 eV (10% of its mean size), but for one case whose new search missed the lowest heap, by 2.0 eV."], "members": [{"member": "2 atoms", "note": "Its flat form's atoms differ in height by 1.3 Å, so that form isn't a level layer. A reacted structure lies 1.3 eV lower in r²SCAN+rVV10. Its own record lists doubts.", "r²SCAN+rVV10": 3.78, "PBEsol": 3.9, "rev-vdW-DF2": 3.7}, {"member": "3 atoms", "note": "Its flat form's atoms differ in height by 1.4 Å, so that form isn't a level layer. A reacted structure lies 2.3 eV lower in r²SCAN+rVV10. Its own record lists doubts.", "r²SCAN+rVV10": 3.18, "PBEsol": 3.17, "rev-vdW-DF2": 3.06}, {"member": "4 atoms", "note": "Its flat form's atoms differ in height by 1.2 Å, so that form isn't a level layer. A reacted structure lies 1.8 eV lower in r²SCAN+rVV10. Its own record lists doubts.", "r²SCAN+rVV10": 2.95, "PBEsol": 2.96, "rev-vdW-DF2": 2.83}, {"member": "5 atoms", "note": "Its flat form's atoms differ in height by 1.4 Å, so that form isn't a level layer. A reacted structure lies 2.0 eV lower in r²SCAN+rVV10. Its own record lists doubts.", "r²SCAN+rVV10": 2.61, "rev-vdW-DF2": 2.51}, {"member": "6 atoms", "note": "Its flat form's atoms differ in height by 1.5 Å, so that form isn't a level layer. A reacted structure lies 1.3 eV lower in r²SCAN+rVV10. Its own record lists doubts.", "r²SCAN+rVV10": 2.41, "PBEsol": 2.41, "rev-vdW-DF2": 2.3}], "agreement": {"margin": 0.04, "all methods": {"on_each_member's_sign": {"agree": 5, "disagree": 0}, "on_each_pair's_order": {"agree": 10, "disagree": 0}}, "rev-vdW-DF2 against r²SCAN+rVV10": {"on_each_member's_sign": {"agree": 5, "disagree": 0}, "on_each_pair's_order": {"agree": 10, "disagree": 0}, "mean_difference": -0.106, "mean_absolute_difference_as_percent_of_the_mean_size": 3.5, "mean_absolute_difference_in_changes_between_members_as_percent_of_their_mean_size": 3.0}, "PBEsol against r²SCAN+rVV10": {"on_each_member's_sign": {"agree": 4, "disagree": 0}, "on_each_pair's_order": {"agree": 6, "disagree": 0}, "mean_difference": 0.03, "mean_absolute_difference_as_percent_of_the_mean_size": 1.1, "mean_absolute_difference_in_changes_between_members_as_percent_of_their_mean_size": 9.2}}}]}